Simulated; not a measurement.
{"material": "P4₂/mnm MgF₂(100) on F-43m ZnSe(100)", "family": "junctions of semiconductors and insulators", "design": {"substrate": "ZnSe", "film": "MgF2", "fit": 1}, "method": "One abrupt interface between two stoichiometric slabs in vacuum, at 0 K, with the film strained to the substrate. Indices are on the axes of each space group's standard setting. Each crystal was relaxed beforehand in r²SCAN+rVV10 in VASP. The learned potential PET-MAD ranked its faces and endings, and with D3 chose the arrangement, and but for magnetic metals and some other magnets set the film's thinning and inner displacements and each slab's far face, which DFT holds as they are. r²SCAN+rVV10 in our DFT code (PAW, 480 eV, dipole correction) relaxed up to 6 Å on each side of the interface, and the same atoms of each slab alone, for up to three pairs of endings. The values are those of the pair with the highest work of separation less the cost of its two cuts, which is the potential's less what the bare slabs gain in DFT. Band edges are those of the unstrained bulk crystals in HSE06, plus any spin–orbit shift from r²SCAN in VASP, lined up by the atoms' potentials in each slab's middle, and followed to the interface along any field there.", "check_against_measurements": {"summary": "The valence offsets were compared with published measurements on 103 pairs, whatever face was measured, and the conduction offsets on 40, many of them derived from measured gaps. They were 0.91 and 0.93 eV off (root mean square). Half of the valence offsets were within 0.38 eV, but 19 missed by over 1 eV, and the worst by 3.9 eV. Sorted afterwards, those with a face that is said to be made neutral by a partly filled plane, or with a warning of a field, did no better than predicting no change, and those with a gap of over 6 eV were about 1.2 eV off. The work and the dipole are unchecked. About a fifth of the library was added after this comparison: most of its magnets, ordered alloys and semimetals, every crystal of over 24 atoms, and those with Pr, Nd or a noble gas.", "properties": {"valence offset": {"bar": "missed, with a mean error in a change of 0.92 eV, against a bar of 0.35 and 1.76 for predicting no change", "least_change_taken_as_resolved": "0.95 eV"}, "conduction offset": {"bar": "missed, with a mean error in a change of 0.70 eV, against a bar of 0.35 and 1.42 for predicting no change", "least_change_taken_as_resolved": "0.95 eV"}}}, "known_limit": "Our DFT code often warns that a k-mesh, which is shifted off Γ, lacks the crystal's symmetry. For 107 bulk crystals with that warning, the HSE06 gaps were within 0.1 eV of VASP's. Its effect on the slabs is untested.", "warnings": ["Nothing tests how far the two crystals would react in time, or whether this interface could be grown. Other faces, endings or oxygen contents can give very different values."], "caution": "Some of these results are doubtful; see the notes after them.", "substrate": {"formula": "ZnSe", "space_group": "F-43m", "lattice_lengths_A": [5.645, 5.645, 5.645], "face": "(100)", "cells_in_the_ending": 2, "outer_planes_before_relaxing": "Zn, Se₂ at 1.4 Å, Zn₂ at 2.8 Å", "on_the_relaxed_bare_face": "each element's outermost atom lies at a depth of 0.0 Å for Zn and 0.1 Å for Se", "hse06_gap_eV": 2.34, "r2scan_rvv10_gap_without_spin_orbit_coupling_eV": 1.87, "spin_orbit_coupling_included": true, "bare_ionisation_energy_eV": 5.85, "bare_electron_affinity_eV": 3.51}, "film": {"formula": "MgF2", "space_group": "P4_2/mnm", "lattice_lengths_A": [4.586, 4.586, 3.027], "face": "(100)", "cells_in_the_ending": 1, "outer_planes_before_relaxing": "F, Mg at 0.9 Å, F at 1.8 Å, F at 2.3 Å", "on_the_relaxed_bare_face": "each element's outermost atom lies at a depth of 0.0 Å for F and 1.0 Å for Mg", "note": "The lattice lengths are the unstrained crystal's, and the bare levels the strained film's.", "hse06_gap_eV": 9.63, "r2scan_rvv10_gap_without_spin_orbit_coupling_eV": 8.14, "spin_orbit_coupling_included": false, "bare_ionisation_energy_eV": 11.98, "bare_electron_affinity_eV": 2.35}, "fit": "7 cells of MgF₂(100) on 6 of ZnSe(100), with [01-1] along [001], in 95.6 Å² and 252 atoms; the film is strained by +3.3% and −4.7% in the plane and +0.5% along its normal", "values": {"valence_offset_eV": -6.2, "conduction_offset_eV": 1.09, "work_of_separation_J_per_m2": 0.21, "shortest_distance_across_A": 2.35, "interface_dipole_eV": -0.07, "alignment": "straddling (type I), with the lower conduction edge in ZnSe and the higher valence edge in ZnSe"}, "standard_errors": {}, "definitions": {"valence_offset_eV": "The film's valence edge less the substrate's.", "conduction_offset_eV": "The film's conduction edge less the substrate's.", "work_of_separation_J_per_m2": "The energy to part the interface into two relaxed slabs, with the film still strained.", "shortest_distance_across_A": "The shortest distance between an atom of the substrate and one of the film.", "interface_dipole_eV": "How far joining raises the film's levels against the substrate's, from where a common vacuum level puts them."}, "search": ["the learned potential PET-MAD, with D3's dispersion, relaxed 32 placings of 2 pairs of endings, and has a work of separation of 0.26 J/m² for this one", "ZnSe(100) is made neutral by a partly filled outer plane, and ends, before relaxing and in 2 cells of its face, in Zn, Se₂ at 1.4 Å, Zn₂ at 2.8 Å", "MgF₂ ends, before relaxing and in one cell of its face, in F, Mg at 0.9 Å, F at 1.8 Å, F at 2.3 Å"], "other_endings": ["in the same DFT with ZnSe ending in Se, Zn₂ at 1.4 Å, Se₂ at 2.8 Å, which ranks 0.08 J/m² behind: valence offset −4.68 eV, conduction offset +2.61 eV, dipole +0.07 eV and work of separation 0.41 J/m², with a bare ionisation energy of 7.24 eV for ZnSe and F–Zn nearest across (its joined cell's furthest atom, of F, moved 2.23 Å; less sure, for a rearranged joined cell and the start of a reaction or of mixing)"], "bonding": "shortest distance across 2.35 Å (F–Zn, the film's atom first); contacts within 1.17 times their covalent radii and 0.7 Å of both atoms' shortest: none", "structure": {"cell_A": [[3.991, 3.991, 0.0], [-11.974, 11.974, 0.0], [0.0, 0.0, 51.2]], "symbols": "Zn Se Se Zn Zn Se Se Zn Zn Se Se Zn Zn Se Se Zn Zn Se Se Zn Zn Se Se Zn Zn Se Se Zn Zn Se Se Zn Zn Se Se Zn Zn Se Se Zn Zn Se Se Zn Zn Se Se Zn Zn Se Se Zn Zn Se Se Zn Zn Se Se Zn Zn Se Se Zn Zn Se Se Zn Zn Se Se Zn Zn Se Se Zn Zn Se Se Zn Zn Se Se Zn F Mg F F Mg F F Mg F F Mg F F Mg F F Mg F F Mg F F Mg F F Mg F F Mg F F Mg F F Mg F F Mg F F Mg F F Mg F F Mg F F Mg F F Mg F F Mg F F Mg F F Mg F F Mg F F Mg F F Mg F F Mg F F Mg F F Mg F F Mg F F Mg F F Mg F F Mg F F Mg F F Mg F F Mg F F Mg F F Mg F F Mg F F Mg F F Mg F F Mg F F Mg F F Mg F F Mg F F Mg F F Mg F F Mg F F Mg F F Mg F F Mg F F Mg F F Mg F F Mg F F Mg F F Mg F F Mg F F Mg F", "substrate_atoms": 84, "positions_from_the_learned_potential_A": [[1.99, 2.0, 6.53], [-0.25, 2.0, 6.65], [0.24, 5.99, 6.65], [-0.0, 7.98, 8.11], [-0.0, 3.99, 8.11], [1.99, 3.98, 9.54], [-2.0, 4.0, 9.54], [2.0, 2.0, 10.95], [2.0, 5.99, 10.95], [-0.0, 2.0, 12.36], [-0.0, 5.99, 12.36], [-3.99, 3.99, 13.78], [0.0, 3.99, 13.78], [2.0, 3.99, 15.19], [-2.0, 3.99, 15.19], [-2.0, 5.99, 16.6], [-2.0, 2.0, 16.6], [0.0, 2.0, 18.01], [0.0, 5.99, 18.01], [-3.98, 3.99, 19.45], [-0.0, 3.99, 19.43], [1.99, 4.0, 20.82], [-1.98, 4.0, 20.86], [-1.97, 5.98, 22.33], [-1.96, 1.98, 22.29], [0.07, 1.79, 23.69], [0.05, 6.24, 23.74], [-0.11, 4.0, 24.16], [-2.0, 5.99, 6.53], [-4.24, 5.99, 6.65], [-3.75, 9.98, 6.65], [-4.0, 11.97, 8.11], [-4.0, 7.98, 8.11], [-2.0, 7.97, 9.54], [-5.99, 7.99, 9.54], [-2.0, 5.99, 10.95], [-2.0, 9.98, 10.95], [-3.99, 5.99, 12.36], [-3.99, 9.98, 12.36], [-7.98, 7.98, 13.78], [-3.99, 7.98, 13.78], [-2.0, 7.98, 15.19], [-5.99, 7.98, 15.19], [-5.99, 9.98, 16.6], [-5.99, 5.99, 16.6], [-3.99, 5.99, 18.01], [-3.99, 9.98, 18.01], [-7.97, 7.98, 19.43], [-3.97, 7.98, 19.42], [-2.0, 7.98, 20.87], [-5.96, 7.96, 20.82], [-6.02, 9.99, 22.22], [-2.0, 9.98, 22.31], [-4.0, 5.77, 23.8], [-4.05, 10.25, 23.71], [-4.0, 8.02, 23.88], [-5.99, 9.99, 6.53], [-8.23, 9.98, 6.65], [-7.75, 13.97, 6.65], [3.99, 3.99, 8.11], [-7.99, 11.98, 8.11], [-5.99, 11.96, 9.54], [-9.98, 11.99, 9.54], [-5.99, 9.98, 10.95], [-5.99, 13.97, 10.95], [-7.98, 9.98, 12.36], [-7.98, 13.97, 12.36], [-11.97, 11.97, 13.78], [-7.98, 11.97, 13.78], [-5.99, 11.97, 15.19], [-9.98, 11.97, 15.19], [-9.98, 13.97, 16.6], [-5.99, 13.97, 16.6], [-7.98, 9.98, 18.01], [-7.98, 13.97, 18.01], [-0.0, 0.0, 19.43], [-7.99, 11.98, 19.4], [-5.99, 11.97, 20.77], [-9.97, 11.99, 20.79], [-9.94, 13.98, 22.24], [-9.97, 9.98, 22.18], [-8.01, 9.72, 23.61], [-7.93, 14.15, 23.63], [-7.87, 11.93, 24.13], [-4.86, 10.63, 44.67], [-4.55, 12.18, 43.65], [-3.2, 10.98, 42.8], [-5.83, 11.81, 42.22], [-6.49, 10.18, 41.32], [-7.14, 8.55, 40.42], [-5.14, 10.54, 39.92], [-4.5, 12.17, 39.0], [-3.3, 10.95, 38.09], [-5.87, 11.8, 37.62], [-6.5, 10.18, 36.7], [-7.13, 8.55, 35.78], [-5.13, 10.55, 35.31], [-4.5, 12.17, 34.4], [-3.3, 10.95, 33.48], [-5.87, 11.8, 33.01], [-6.5, 10.18, 32.09], [-7.12, 8.56, 31.15], [-5.15, 10.55, 30.66], [-4.48, 12.17, 29.77], [-3.27, 10.96, 28.87], [-5.77, 11.83, 28.28], [-6.49, 10.19, 27.4], [-6.77, 8.64, 26.39], [-9.42, 9.49, 44.67], [-9.12, 11.04, 43.65], [-7.76, 9.84, 42.8], [-10.39, 10.67, 42.22], [-7.07, 13.03, 41.32], [-7.71, 11.4, 40.42], [-5.71, 13.39, 39.92], [-9.06, 11.03, 39.0], [-7.86, 9.81, 38.09], [-10.43, 10.66, 37.62], [-7.07, 13.03, 36.7], [-7.7, 11.4, 35.78], [-5.7, 13.4, 35.31], [-9.06, 11.03, 34.4], [-7.86, 9.81, 33.48], [-10.43, 10.66, 33.01], [-7.07, 13.03, 32.09], [-7.7, 11.39, 31.16], [-5.73, 13.39, 30.63], [-9.05, 11.02, 29.77], [-7.84, 9.82, 28.8], [-10.3, 10.74, 28.23], [-7.1, 13.07, 27.52], [-7.25, 11.6, 26.29], [-9.99, 12.34, 44.67], [-9.69, 13.89, 43.65], [-8.33, 12.69, 42.8], [1.01, 1.55, 42.22], [-11.63, 11.89, 41.32], [-8.28, 14.25, 40.42], [-10.27, 12.25, 39.92], [-9.63, 13.88, 39.0], [-8.43, 12.66, 38.09], [0.97, 1.54, 37.62], [-11.63, 11.89, 36.7], [-8.27, 14.25, 35.78], [-10.26, 12.26, 35.31], [-9.63, 13.88, 34.4], [-8.43, 12.66, 33.48], [0.97, 1.54, 33.01], [-11.63, 11.89, 32.09], [-8.28, 14.24, 31.17], [-10.3, 12.24, 30.65], [-9.64, 13.87, 29.78], [-8.38, 12.64, 28.9], [1.09, 1.55, 28.24], [-11.77, 11.89, 27.48], [-8.22, 14.27, 26.64], [0.85, 6.07, 44.67], [-2.84, 3.62, 43.65], [-1.49, 2.43, 42.8], [-0.13, 7.25, 42.22], [-0.79, 5.62, 41.32], [-1.44, 3.99, 40.42], [0.56, 5.98, 39.92], [-2.79, 3.62, 39.0], [-1.59, 2.4, 38.09], [-0.17, 7.24, 37.62], [-0.8, 5.62, 36.7], [-1.43, 3.99, 35.78], [0.57, 5.98, 35.31], [-2.79, 3.62, 34.4], [-1.59, 2.4, 33.48], [-0.17, 7.24, 33.01], [-0.8, 5.62, 32.09], [-1.43, 3.99, 31.16], [0.53, 5.99, 30.66], [-2.79, 3.63, 29.78], [-1.55, 2.42, 28.91], [-0.03, 7.28, 28.23], [-0.8, 5.64, 27.41], [-0.89, 4.08, 26.25], [1.42, 3.22, 44.67], [1.72, 4.76, 43.65], [3.07, 3.57, 42.8], [0.44, 4.4, 42.22], [-0.22, 2.76, 41.32], [-0.87, 1.13, 40.42], [1.13, 3.13, 39.92], [1.77, 4.76, 39.0], [2.97, 3.54, 38.09], [0.4, 4.39, 37.62], [-0.23, 2.77, 36.7], [-0.86, 1.14, 35.78], [1.14, 3.13, 35.31], [1.77, 4.76, 34.4], [2.97, 3.54, 33.48], [0.4, 4.39, 33.01], [-0.23, 2.77, 32.09], [-0.87, 1.14, 31.18], [1.1, 3.11, 30.66], [1.76, 4.76, 29.8], [3.01, 3.54, 28.96], [0.48, 4.41, 28.31], [-0.27, 2.75, 27.5], [-0.86, 1.19, 26.63], [-3.72, 4.93, 44.67], [-3.41, 6.47, 43.65], [-2.06, 5.28, 42.8], [-4.69, 6.11, 42.22], [-1.36, 8.47, 41.32], [-2.01, 6.84, 40.42], [-4.0, 4.84, 39.92], [-3.36, 6.47, 39.0], [-2.16, 5.25, 38.09], [-4.73, 6.1, 37.62], [-1.37, 8.47, 36.7], [-2.0, 6.84, 35.78], [-3.99, 4.84, 35.31], [-3.36, 6.47, 34.4], [-2.16, 5.25, 33.48], [-4.73, 6.1, 33.01], [-1.37, 8.47, 32.09], [-1.99, 6.84, 31.15], [-4.01, 4.85, 30.64], [-3.34, 6.47, 29.75], [-2.11, 5.23, 28.82], [-4.6, 6.13, 28.25], [-1.41, 8.47, 27.43], [-1.81, 6.9, 26.46], [-4.29, 7.78, 44.67], [-3.98, 9.33, 43.65], [-2.63, 8.13, 42.8], [-5.26, 8.96, 42.22], [-5.92, 7.33, 41.32], [-2.58, 9.69, 40.42], [-4.57, 7.69, 39.92], [-3.93, 9.32, 39.0], [-2.73, 8.1, 38.09], [-5.3, 8.95, 37.62], [-5.93, 7.33, 36.7], [-2.57, 9.69, 35.78], [-4.56, 7.7, 35.31], [-3.93, 9.32, 34.4], [-2.73, 8.1, 33.48], [-5.3, 8.95, 33.01], [-5.93, 7.33, 32.09], [-2.57, 9.69, 31.16], [-4.58, 7.68, 30.65], [-3.92, 9.32, 29.78], [-2.67, 8.11, 28.87], [-5.19, 8.99, 28.3], [-5.97, 7.32, 27.46], [-2.35, 9.76, 26.45]], "relaxed_positions_A": [[1.99, 2.0, 6.53], [-0.25, 2.0, 6.65], [0.24, 5.99, 6.65], [-0.0, 7.98, 8.11], [-0.0, 3.99, 8.11], [1.99, 3.98, 9.54], [-2.0, 4.0, 9.54], [2.0, 2.0, 10.95], [2.0, 5.99, 10.95], [0.0, 2.0, 12.36], [0.0, 5.99, 12.36], [-3.99, 3.99, 13.78], [0.0, 3.99, 13.78], [2.0, 3.99, 15.19], [-2.0, 3.99, 15.19], [-2.0, 5.99, 16.6], [-2.0, 2.0, 16.6], [0.0, 2.0, 18.01], [0.0, 5.99, 18.01], [-3.99, 3.99, 19.45], [-0.01, 3.99, 19.42], [1.99, 4.01, 20.83], [-1.98, 4.0, 20.88], [-1.98, 5.99, 22.33], [-1.97, 1.98, 22.3], [0.07, 1.76, 23.71], [0.04, 6.23, 23.79], [-0.09, 3.99, 24.09], [-2.0, 5.99, 6.53], [-4.24, 5.99, 6.65], [-3.75, 9.98, 6.65], [-4.0, 11.97, 8.11], [-4.0, 7.98, 8.11], [-2.0, 7.97, 9.54], [-5.99, 7.99, 9.54], [-2.0, 5.99, 10.95], [-2.0, 9.98, 10.95], [-3.99, 5.99, 12.36], [-3.99, 9.98, 12.36], [-7.98, 7.98, 13.78], [-3.99, 7.98, 13.78], [-2.0, 7.98, 15.19], [-5.99, 7.98, 15.19], [-5.99, 9.98, 16.6], [-5.99, 5.99, 16.6], [-3.99, 5.99, 18.01], [-3.99, 9.98, 18.01], [-7.97, 7.98, 19.42], [-3.98, 7.98, 19.42], [-2.01, 7.98, 20.88], [-5.96, 7.96, 20.84], [-6.01, 9.98, 22.23], [-2.01, 9.98, 22.31], [-4.01, 5.76, 23.82], [-4.06, 10.24, 23.74], [-3.99, 8.01, 23.91], [-5.99, 9.99, 6.53], [-8.23, 9.98, 6.65], [-7.75, 13.97, 6.65], [3.99, 3.99, 8.11], [-7.99, 11.98, 8.11], [-5.99, 11.96, 9.54], [-9.98, 11.99, 9.54], [-5.99, 9.98, 10.95], [-5.99, 13.97, 10.95], [-7.98, 9.98, 12.36], [-7.98, 13.97, 12.36], [-11.97, 11.97, 13.78], [-7.98, 11.97, 13.78], [-5.99, 11.97, 15.19], [-9.98, 11.97, 15.19], [-9.98, 13.97, 16.6], [-5.99, 13.97, 16.6], [-7.98, 9.98, 18.01], [-7.98, 13.97, 18.01], [-0.01, 0.0, 19.42], [-7.99, 11.97, 19.39], [-6.0, 11.95, 20.78], [-9.97, 11.99, 20.79], [-9.95, 13.98, 22.23], [-9.98, 9.98, 22.16], [-8.03, 9.71, 23.63], [-7.93, 14.17, 23.64], [-7.91, 11.94, 24.03], [-4.85, 10.63, 44.63], [-4.55, 12.18, 43.61], [-3.2, 10.98, 42.76], [-5.83, 11.81, 42.18], [-6.49, 10.18, 41.28], [-7.14, 8.55, 40.38], [-5.14, 10.55, 39.88], [-4.5, 12.18, 38.96], [-3.3, 10.95, 38.05], [-5.87, 11.81, 37.58], [-6.5, 10.18, 36.66], [-7.13, 8.56, 35.74], [-5.13, 10.55, 35.27], [-4.5, 12.18, 34.35], [-3.3, 10.95, 33.44], [-5.87, 11.81, 32.97], [-6.5, 10.18, 32.05], [-7.13, 8.56, 31.13], [-5.14, 10.56, 30.63], [-4.48, 12.19, 29.72], [-3.24, 10.97, 28.86], [-5.76, 11.84, 28.25], [-6.48, 10.19, 27.36], [-6.78, 8.64, 26.38], [-9.41, 9.49, 44.63], [-9.11, 11.04, 43.61], [-7.76, 9.84, 42.76], [-10.39, 10.67, 42.18], [-7.06, 13.03, 41.28], [-7.71, 11.4, 40.38], [-5.71, 13.4, 39.88], [-9.06, 11.04, 38.96], [-7.86, 9.81, 38.05], [-10.43, 10.67, 37.58], [-7.07, 13.03, 36.66], [-7.7, 11.41, 35.74], [-5.7, 13.4, 35.27], [-9.06, 11.04, 34.35], [-7.86, 9.81, 33.44], [-10.43, 10.67, 32.97], [-7.07, 13.03, 32.05], [-7.71, 11.39, 31.15], [-5.72, 13.4, 30.61], [-9.05, 11.03, 29.72], [-7.81, 9.83, 28.79], [-10.29, 10.74, 28.18], [-7.1, 13.06, 27.46], [-7.31, 11.57, 26.31], [-9.98, 12.34, 44.63], [-9.68, 13.89, 43.61], [-8.33, 12.7, 42.76], [1.01, 1.55, 42.18], [-11.62, 11.89, 41.28], [-8.28, 14.25, 40.38], [-10.27, 12.26, 39.88], [-9.63, 13.89, 38.96], [-8.43, 12.66, 38.05], [0.98, 1.54, 37.58], [-11.63, 11.89, 36.66], [-8.27, 14.26, 35.74], [-10.26, 12.26, 35.27], [-9.63, 13.89, 34.35], [-8.43, 12.66, 33.44], [0.98, 1.54, 32.97], [-11.63, 11.89, 32.05], [-8.29, 14.24, 31.16], [-10.29, 12.24, 30.61], [-9.64, 13.88, 29.72], [-8.35, 12.66, 28.89], [1.09, 1.56, 28.2], [-11.77, 11.88, 27.44], [-8.29, 14.25, 26.67], [0.85, 6.07, 44.63], [-2.84, 3.63, 43.61], [-1.49, 2.43, 42.76], [-0.13, 7.25, 42.18], [-0.79, 5.62, 41.28], [-1.44, 3.99, 40.38], [0.57, 5.99, 39.88], [-2.79, 3.62, 38.96], [-1.59, 2.4, 38.05], [-0.16, 7.25, 37.58], [-0.79, 5.62, 36.66], [-1.43, 3.99, 35.74], [0.57, 5.99, 35.27], [-2.79, 3.62, 34.35], [-1.59, 2.4, 33.44], [-0.16, 7.25, 32.97], [-0.79, 5.62, 32.05], [-1.45, 4.0, 31.15], [0.53, 6.0, 30.63], [-2.79, 3.64, 29.72], [-1.53, 2.44, 28.91], [-0.02, 7.28, 28.18], [-0.8, 5.63, 27.34], [-0.99, 4.06, 26.26], [1.42, 3.22, 44.63], [1.72, 4.77, 43.61], [3.07, 3.57, 42.76], [0.44, 4.4, 42.18], [-0.22, 2.77, 41.28], [-0.87, 1.14, 40.38], [1.14, 3.13, 39.88], [1.77, 4.76, 38.96], [2.97, 3.54, 38.05], [0.41, 4.39, 37.58], [-0.22, 2.77, 36.66], [-0.86, 1.14, 35.74], [1.14, 3.14, 35.27], [1.77, 4.76, 34.35], [2.97, 3.54, 33.44], [0.41, 4.39, 32.97], [-0.22, 2.77, 32.05], [-0.89, 1.14, 31.17], [1.1, 3.12, 30.63], [1.76, 4.77, 29.74], [3.04, 3.56, 28.96], [0.48, 4.42, 28.27], [-0.28, 2.75, 27.44], [-0.92, 1.17, 26.65], [-3.71, 4.93, 44.63], [-3.41, 6.48, 43.61], [-2.06, 5.28, 42.76], [-4.69, 6.11, 42.18], [-1.36, 8.47, 41.28], [-2.01, 6.84, 40.38], [-4.0, 4.85, 39.88], [-3.36, 6.48, 38.96], [-2.16, 5.25, 38.05], [-4.73, 6.11, 37.58], [-1.36, 8.47, 36.66], [-2.0, 6.85, 35.74], [-3.99, 4.85, 35.27], [-3.36, 6.48, 34.35], [-2.16, 5.25, 33.44], [-4.73, 6.11, 32.97], [-1.36, 8.47, 32.05], [-2.0, 6.84, 31.14], [-4.01, 4.86, 30.61], [-3.33, 6.48, 29.7], [-2.09, 5.24, 28.8], [-4.59, 6.14, 28.22], [-1.4, 8.47, 27.39], [-1.88, 6.9, 26.48], [-4.28, 7.78, 44.63], [-3.98, 9.33, 43.61], [-2.63, 8.13, 42.76], [-5.26, 8.96, 42.18], [-5.92, 7.33, 41.28], [-2.58, 9.69, 40.38], [-4.57, 7.7, 39.88], [-3.93, 9.33, 38.96], [-2.73, 8.1, 38.05], [-5.3, 8.96, 37.58], [-5.93, 7.33, 36.66], [-2.57, 9.7, 35.74], [-4.56, 7.7, 35.27], [-3.93, 9.33, 34.35], [-2.73, 8.1, 33.44], [-5.3, 8.96, 32.97], [-5.93, 7.33, 32.05], [-2.58, 9.69, 31.15], [-4.57, 7.69, 30.63], [-3.91, 9.33, 29.73], [-2.64, 8.13, 28.88], [-5.18, 8.99, 28.26], [-5.96, 7.32, 27.42], [-2.4, 9.75, 26.49]], "largest_force_eV_per_A": 0.069}, "notes_on_the_results": {"warnings": ["ZnSe's bare levels, and so the dipole, are those of its partly filled plane, and may be far from a real surface's. So may the line-up, where the crystals hardly bond.", "Alone, the slab of ZnSe has rearranged, moving an atom of Zn by 1.2 Å, much as in the joined cell. Its bare levels are that slab's, and the work is measured against it."]}, "run_times": ["structure search with the learned potential PET-MAD and D3 (252 atoms): 607 s on 16 vCPUs (AMD EPYC).", "r²SCAN+rVV10 potentials and edges of a bulk crystal in our DFT code, 2 runs (2 to 6 atoms): 3 to 5 s each on 16 vCPUs (AMD EPYC, Intel Xeon).", "HSE06 band edges of a bulk crystal in our DFT code, 2 runs (2 to 6 atoms): 5 to 6 s each on 16 vCPUs (AMD EPYC, Intel Xeon).", "r²SCAN+rVV10 relaxation of a slab in our DFT code, 5 runs (84 to 252 atoms): 99 to 1,570 s each on 16 vCPUs (AMD EPYC, Intel Xeon).", "r²SCAN+rVV10 single point of a slab in our DFT code, 5 runs (84 to 252 atoms): 77 to 414 s each on 16 vCPUs (AMD EPYC)."]}